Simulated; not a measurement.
{"material": "Pmmm KAuO₂(001) on R-3m CdCN₂(11-20)", "family": "junctions of semiconductors and insulators", "design": {"substrate": "CdCN2", "film": "KAuO2", "fit": 1}, "method": "One abrupt interface between two stoichiometric slabs in vacuum, at 0 K, with the film strained to the substrate. Indices are on the axes of each space group's standard setting. Each crystal was relaxed beforehand in r²SCAN+rVV10 in VASP. The learned potential PET-MAD ranked its faces and endings, and with D3 chose the arrangement, and but for magnetic metals and some other magnets set the film's thinning and inner displacements and each slab's far face, which DFT holds as they are. r²SCAN+rVV10 in our DFT code (PAW, 480 eV, dipole correction) relaxed up to 6 Å on each side of the interface, and the same atoms of each slab alone, for up to three pairs of endings. The values are those of the pair with the highest work of separation less the cost of its two cuts, which is the potential's less what the bare slabs gain in DFT. Band edges are those of the unstrained bulk crystals in HSE06, plus any spin–orbit shift from r²SCAN in VASP, lined up by the atoms' potentials in each slab's middle, and followed to the interface along any field there.", "check_against_measurements": {"summary": "The valence offsets were compared with published measurements on 103 pairs, whatever face was measured, and the conduction offsets on 40, many of them derived from measured gaps. They were 0.91 and 0.93 eV off (root mean square). Half of the valence offsets were within 0.38 eV, but 19 missed by over 1 eV, and the worst by 3.9 eV. Sorted afterwards, those with a face that is said to be made neutral by a partly filled plane, or with a warning of a field, did no better than predicting no change, and those with a gap of over 6 eV were about 1.2 eV off. The work and the dipole are unchecked. About a fifth of the library was added after this comparison: most of its magnets, ordered alloys and semimetals, every crystal of over 24 atoms, and those with Pr, Nd or a noble gas.", "properties": {"valence offset": {"bar": "missed, with a mean error in a change of 0.92 eV, against a bar of 0.35 and 1.76 for predicting no change", "least_change_taken_as_resolved": "0.95 eV"}, "conduction offset": {"bar": "missed, with a mean error in a change of 0.70 eV, against a bar of 0.35 and 1.42 for predicting no change", "least_change_taken_as_resolved": "0.95 eV"}}}, "known_limit": "Our DFT code often warns that a k-mesh, which is shifted off Γ, lacks the crystal's symmetry. For 107 bulk crystals with that warning, the HSE06 gaps were within 0.1 eV of VASP's. Its effect on the slabs is untested.", "warnings": ["Nothing tests how far the two crystals would react in time, or whether this interface could be grown. Other faces, endings or oxygen contents can give very different values."], "caution": "Some of these results are doubtful; see the notes after them.", "substrate": {"formula": "CdCN2", "space_group": "R-3m", "lattice_lengths_A": [3.533, 3.533, 14.586], "face": "(11-20)", "cells_in_the_ending": 1, "outer_planes_before_relaxing": "CdCN₂, CdCN₂ at 1.8 Å", "on_the_relaxed_bare_face": "each element's outermost atom lies at a depth of 0.0 Å for C, 0.0 Å for N and 0.1 Å for Cd", "hse06_gap_eV": 3.6, "r2scan_rvv10_gap_without_spin_orbit_coupling_eV": 2.73, "spin_orbit_coupling_included": true, "bare_ionisation_energy_eV": 5.53, "bare_electron_affinity_eV": 1.93}, "film": {"formula": "KAuO2", "space_group": "Pmmm", "lattice_lengths_A": [3.025, 3.519, 5.806], "face": "(001)", "cells_in_the_ending": 2, "outer_planes_before_relaxing": "K, O₂ at 1.6 Å, Au₂ at 2.9 Å", "on_the_relaxed_bare_face": "each element's outermost atom lies at a depth of 0.0 Å for K, 1.2 Å for O and 2.5 Å for Au", "note": "The lattice lengths are the unstrained crystal's, and the bare levels the strained film's.", "hse06_gap_eV": 2.9, "r2scan_rvv10_gap_without_spin_orbit_coupling_eV": 1.52, "spin_orbit_coupling_included": true, "bare_ionisation_energy_eV": 2.89, "bare_electron_affinity_eV": -0.01}, "fit": "8 cells of KAuO₂(001) on 3 of CdCN₂(11-20), with [110] along [4-40-1], in 89.3 Å² and 260 atoms; the film is strained by +2.9% and +1.8% in the plane and −1.2% along its normal", "values": {"valence_offset_eV": 0.08, "conduction_offset_eV": -0.62, "work_of_separation_J_per_m2": 0.42, "shortest_distance_across_A": 2.46, "interface_dipole_eV": -2.56, "alignment": "between types I and II, as the two valence edges are nearly level"}, "standard_errors": {}, "definitions": {"valence_offset_eV": "The film's valence edge less the substrate's.", "conduction_offset_eV": "The film's conduction edge less the substrate's.", "work_of_separation_J_per_m2": "The energy to part the interface into two relaxed slabs, with the film still strained.", "shortest_distance_across_A": "The shortest distance between an atom of the substrate and one of the film.", "interface_dipole_eV": "How far joining raises the film's levels against the substrate's, from where a common vacuum level puts them."}, "search": ["the learned potential PET-MAD, with D3's dispersion, relaxed 32 placings, and has a work of separation of 0.53 J/m² for this one", "CdCN₂ ends, before relaxing and in one cell of its face, in CdCN₂, CdCN₂ at 1.8 Å", "KAuO₂(001) is made neutral by a partly filled outer plane, and ends, before relaxing and in 2 cells of its face, in K, O₂ at 1.6 Å, Au₂ at 2.9 Å"], "other_endings": [], "bonding": "shortest distance across 2.46 Å (O–Cd, the film's atom first); contacts within 1.17 times their covalent radii and 0.7 Å of both atoms' shortest: K–N 6.7 per nm² at 2.71–2.97 Å, K–C 4.5 per nm² at 2.84–3.04 Å, K–Cd 5.6 per nm² at 3.05–3.53 Å", "structure": {"cell_A": [[-7.64, 5.643, 0.0], [-8.178, -5.643, 0.0], [0.0, 0.0, 56.0]], "symbols": "Cd C N N Cd C N N Cd C N N Cd C N N Cd C N N Cd C N N Cd C N N Cd C N N Cd C N N Cd C N N Cd C N N Cd C N N Cd C N N Cd C N N Cd C N N Cd C N N Cd C N N Cd C N N Cd C N N Cd C N N Cd C N N Cd C N N Cd C N N Cd C N N Cd C N N Cd C N N Cd C N N Cd C N N Cd C N N Cd C N N Cd C N N Cd C N N Cd C N N K O O Au Au O O K K O O Au Au O O K K O O Au Au O O K K O O Au Au O O K K O O Au Au O O K K O O Au Au O O K K O O Au Au O O K K O O Au Au O O K K O O Au Au O O K K O O Au Au O O K K O O Au Au O O K K O O Au Au O O K K O O Au Au O O K K O O Au Au O O K K O O Au Au O O K K O O Au Au O O K", "substrate_atoms": 132, "positions_from_the_learned_potential_A": [[-5.27, -0.0, 7.16], [-9.09, 2.82, 6.95], [-8.07, 3.51, 6.96], [-10.1, 2.12, 6.96], [-6.45, 2.82, 8.58], [-7.9, 0.0, 8.77], [-6.82, 0.57, 8.78], [-3.71, -0.57, 8.78], [-5.27, 0.0, 10.51], [-9.09, 2.82, 10.46], [-7.97, 3.31, 10.45], [-10.22, 2.33, 10.45], [-6.46, 2.82, 12.22], [-7.91, 0.0, 12.22], [-6.77, 0.48, 12.22], [-3.77, -0.48, 12.22], [-5.27, 0.0, 13.99], [-9.09, 2.82, 13.99], [-7.96, 3.3, 13.99], [-10.23, 2.35, 13.99], [-6.46, 2.82, 15.76], [-7.91, 0.0, 15.76], [-6.77, 0.48, 15.76], [-3.77, -0.48, 15.76], [-5.27, 0.0, 17.52], [-9.09, 2.82, 17.52], [-7.96, 3.3, 17.52], [-10.23, 2.35, 17.52], [-6.46, 2.82, 19.29], [-7.91, 0.0, 19.29], [-6.77, 0.48, 19.29], [-3.77, -0.48, 19.29], [-5.27, -0.0, 20.99], [-9.09, 2.82, 21.07], [-7.97, 3.32, 21.09], [-10.22, 2.33, 21.07], [-6.45, 2.82, 22.87], [-7.91, -0.0, 22.79], [-6.82, 0.55, 22.8], [-3.72, -0.56, 22.76], [-10.54, 0.0, 24.38], [-9.05, 2.82, 24.58], [-8.03, 3.5, 24.59], [-10.08, 2.14, 24.57], [-15.81, -0.0, 7.16], [-11.99, -2.82, 6.95], [-10.98, -2.13, 6.96], [-4.83, 2.12, 6.96], [-9.36, -2.82, 8.58], [-2.63, 0.0, 8.77], [-1.55, 0.57, 8.78], [-14.26, -0.57, 8.78], [-15.82, 0.0, 10.51], [-3.82, 2.82, 10.46], [-10.87, -2.33, 10.45], [-4.95, 2.33, 10.45], [-9.36, -2.82, 12.22], [-2.64, 0.0, 12.22], [-1.5, 0.48, 12.22], [-14.32, -0.48, 12.22], [-8.18, -5.64, 13.99], [-12.0, -2.82, 13.99], [-10.86, -2.35, 13.99], [-4.95, 2.35, 13.99], [-9.36, -2.82, 15.76], [-2.64, 0.0, 15.76], [-1.5, 0.48, 15.76], [-14.32, -0.48, 15.76], [-8.18, -5.64, 17.52], [-12.0, -2.82, 17.52], [-10.86, -2.35, 17.52], [-4.95, 2.35, 17.52], [-9.36, -2.82, 19.29], [-2.64, 0.0, 19.29], [-1.5, 0.48, 19.29], [-14.32, -0.48, 19.29], [-15.81, 0.0, 20.99], [-3.82, 2.82, 21.07], [-10.88, -2.33, 21.08], [-4.95, 2.32, 21.08], [-9.35, -2.81, 22.86], [-2.63, 0.0, 22.77], [-1.55, 0.56, 22.77], [-14.27, -0.54, 22.79], [-5.24, -0.01, 24.36], [-3.84, 2.82, 24.57], [-10.99, -2.14, 24.58], [-4.87, 2.15, 24.59], [-10.54, -0.0, 7.16], [-6.72, -2.82, 6.95], [-5.71, -2.13, 6.96], [-7.74, -3.52, 6.96], [-11.73, 2.82, 8.58], [-13.17, 0.0, 8.77], [-12.09, 0.57, 8.78], [-8.98, -0.57, 8.78], [-10.54, 0.0, 10.51], [-6.73, -2.82, 10.46], [-5.6, -2.33, 10.45], [-7.85, -3.31, 10.45], [-4.09, -2.82, 12.22], [-13.18, 0.0, 12.22], [-12.05, 0.48, 12.22], [-9.04, -0.48, 12.22], [-10.55, 0.0, 13.99], [-6.73, -2.82, 13.99], [-5.59, -2.35, 13.99], [-7.86, -3.3, 13.99], [-4.09, -2.82, 15.76], [-13.18, 0.0, 15.76], [-12.05, 0.48, 15.76], [-9.04, -0.48, 15.76], [-10.55, 0.0, 17.52], [-6.73, -2.82, 17.52], [-5.59, -2.35, 17.52], [-7.86, -3.3, 17.52], [-4.09, -2.82, 19.29], [-13.18, 0.0, 19.29], [-12.05, 0.48, 19.29], [-9.04, -0.48, 19.29], [-10.54, 0.0, 20.99], [-6.73, -2.82, 21.07], [-5.6, -2.32, 21.08], [-7.85, -3.32, 21.08], [-11.73, 2.81, 22.86], [-13.17, 0.0, 22.79], [-12.08, 0.55, 22.78], [-9.01, -0.55, 22.78], [-0.02, 0.01, 24.35], [-6.72, -2.82, 24.58], [-5.68, -2.16, 24.58], [-7.75, -3.49, 24.58], [-6.73, -2.85, 49.05], [-12.46, 1.39, 47.86], [-11.64, -2.14, 47.86], [-4.97, 3.21, 46.56], [-13.94, 0.97, 46.56], [-12.46, 1.38, 45.24], [-11.64, -2.15, 45.24], [-6.72, -2.85, 43.69], [-13.54, -0.73, 43.69], [-12.45, 1.38, 42.14], [-11.63, -2.14, 42.14], [-4.95, 3.15, 40.82], [-13.95, 1.03, 40.82], [-12.45, 1.38, 39.5], [-11.63, -2.14, 39.5], [-6.72, -2.85, 37.95], [-13.54, -0.73, 37.95], [-12.45, 1.38, 36.4], [-11.63, -2.14, 36.4], [-4.95, 3.15, 35.08], [-13.95, 1.03, 35.08], [-12.45, 1.38, 33.77], [-11.63, -2.14, 33.77], [-6.72, -2.85, 32.22], [-13.54, -0.73, 32.22], [-12.49, 1.34, 30.68], [-11.61, -2.15, 30.73], [-4.94, 3.1, 29.44], [-13.97, 1.01, 29.33], [-12.43, 1.29, 28.07], [-11.64, -2.14, 28.14], [-13.52, -0.92, 26.79], [-8.37, 4.21, 49.05], [-6.46, 2.8, 47.86], [-5.64, -0.73, 47.86], [-7.15, -1.02, 46.56], [-7.94, 2.38, 46.56], [-6.46, 2.79, 45.24], [-5.64, -0.73, 45.24], [-8.36, 4.2, 43.69], [-7.54, 0.68, 43.69], [-6.45, 2.79, 42.14], [-5.63, -0.73, 42.14], [-7.13, -1.09, 40.82], [-7.95, 2.44, 40.82], [-6.45, 2.79, 39.5], [-5.63, -0.73, 39.5], [-8.36, 4.2, 37.95], [-7.54, 0.68, 37.95], [-6.45, 2.79, 36.4], [-5.63, -0.73, 36.4], [-7.13, -1.09, 35.08], [-7.95, 2.44, 35.08], [-6.45, 2.79, 33.77], [-5.63, -0.73, 33.77], [-8.36, 4.2, 32.22], [-7.54, 0.68, 32.22], [-6.46, 2.79, 30.75], [-5.62, -0.72, 30.64], [-7.13, -1.06, 29.34], [-7.98, 2.49, 29.44], [-6.46, 2.79, 28.17], [-5.66, -0.66, 28.02], [-7.58, 0.86, 26.78], [-10.55, -0.02, 49.05], [-8.64, -1.43, 47.86], [-7.82, -4.96, 47.86], [-1.15, 0.39, 46.56], [-10.12, -1.85, 46.56], [-8.64, -1.44, 45.24], [-7.82, -4.97, 45.24], [-10.54, -0.03, 43.69], [-9.72, -3.55, 43.69], [-8.63, -1.44, 42.14], [-7.81, -4.97, 42.14], [-1.13, 0.32, 40.82], [-10.13, -1.79, 40.82], [-8.63, -1.44, 39.5], [-7.81, -4.97, 39.5], [-10.54, -0.03, 37.95], [-9.72, -3.55, 37.95], [-8.63, -1.44, 36.4], [-7.81, -4.97, 36.4], [-1.13, 0.32, 35.08], [-10.13, -1.79, 35.08], [-8.63, -1.44, 33.77], [-7.81, -4.97, 33.77], [-10.54, -0.03, 32.22], [-9.72, -3.55, 32.22], [-8.61, -1.4, 30.68], [-7.83, -4.99, 30.64], [-1.13, 0.26, 29.31], [-10.14, -1.71, 29.39], [-8.67, -1.33, 28.07], [-7.8, -5.03, 28.02], [-9.66, -3.43, 26.81], [-4.55, 1.39, 49.05], [-2.64, -0.02, 47.86], [-9.46, 2.09, 47.86], [-10.97, 1.8, 46.56], [-4.12, -0.44, 46.56], [-2.64, -0.03, 45.24], [-9.46, 2.09, 45.24], [-4.54, 1.38, 43.69], [-3.72, -2.14, 43.69], [-2.63, -0.03, 42.14], [-9.45, 2.09, 42.14], [-10.95, 1.73, 40.82], [-4.13, -0.38, 40.82], [-2.63, -0.03, 39.5], [-9.45, 2.09, 39.5], [-4.54, 1.38, 37.95], [-3.72, -2.14, 37.95], [-2.63, -0.03, 36.4], [-9.45, 2.09, 36.4], [-10.95, 1.73, 35.08], [-4.13, -0.38, 35.08], [-2.63, -0.03, 33.77], [-9.45, 2.09, 33.77], [-4.54, 1.38, 32.22], [-3.72, -2.14, 32.22], [-2.64, -0.03, 30.63], [-9.49, 2.09, 30.72], [-10.95, 1.66, 29.39], [-4.15, -0.31, 29.31], [-2.64, -0.02, 28.0], [-9.45, 2.09, 28.14], [-3.79, -2.25, 26.81]], "relaxed_positions_A": [[-5.27, -0.0, 7.16], [-9.09, 2.82, 6.95], [-8.07, 3.51, 6.96], [-10.1, 2.12, 6.96], [-6.45, 2.82, 8.58], [-7.9, 0.0, 8.77], [-6.82, 0.57, 8.78], [-3.71, -0.57, 8.78], [-5.27, 0.0, 10.51], [-9.09, 2.82, 10.46], [-7.97, 3.31, 10.45], [-10.22, 2.33, 10.45], [-6.46, 2.82, 12.22], [-7.91, 0.0, 12.22], [-6.77, 0.48, 12.22], [-3.77, -0.48, 12.22], [-5.27, 0.0, 13.99], [-9.09, 2.82, 13.99], [-7.96, 3.3, 13.99], [-10.23, 2.35, 13.99], [-6.46, 2.82, 15.76], [-7.91, 0.0, 15.76], [-6.77, 0.48, 15.76], [-3.77, -0.48, 15.76], [-5.27, 0.0, 17.52], [-9.09, 2.82, 17.52], [-7.96, 3.3, 17.52], [-10.23, 2.35, 17.52], [-6.46, 2.82, 19.29], [-7.91, 0.0, 19.29], [-6.77, 0.48, 19.29], [-3.77, -0.48, 19.29], [-5.27, 0.02, 21.1], [-9.09, 2.83, 21.05], [-7.95, 3.3, 21.08], [-10.22, 2.36, 21.02], [-6.46, 2.82, 22.9], [-7.88, -0.01, 22.84], [-6.77, 0.5, 22.97], [-3.76, -0.49, 22.9], [-10.55, -0.0, 24.37], [-9.06, 2.82, 24.43], [-8.04, 3.49, 24.55], [-10.06, 2.11, 24.3], [-15.81, -0.0, 7.16], [-11.99, -2.82, 6.95], [-10.98, -2.13, 6.96], [-4.83, 2.12, 6.96], [-9.36, -2.82, 8.58], [-2.63, 0.0, 8.77], [-1.55, 0.57, 8.78], [-14.26, -0.57, 8.78], [-15.82, 0.0, 10.51], [-3.82, 2.82, 10.46], [-10.87, -2.33, 10.45], [-4.95, 2.33, 10.45], [-9.36, -2.82, 12.22], [-2.64, 0.0, 12.22], [-1.5, 0.48, 12.22], [-14.32, -0.48, 12.22], [-8.18, -5.64, 13.99], [-12.0, -2.82, 13.99], [-10.86, -2.35, 13.99], [-4.95, 2.35, 13.99], [-9.36, -2.82, 15.76], [-2.64, 0.0, 15.76], [-1.5, 0.48, 15.76], [-14.32, -0.48, 15.76], [-8.18, -5.64, 17.52], [-12.0, -2.82, 17.52], [-10.86, -2.35, 17.52], [-4.95, 2.35, 17.52], [-9.36, -2.82, 19.29], [-2.64, 0.0, 19.29], [-1.5, 0.48, 19.29], [-14.32, -0.48, 19.29], [-15.82, -0.02, 21.1], [-3.83, 2.81, 21.05], [-10.87, -2.36, 21.02], [-4.96, 2.34, 21.08], [-9.33, -2.84, 22.79], [-2.63, -0.0, 22.9], [-1.51, 0.49, 22.91], [-14.32, -0.51, 22.97], [-5.2, -0.06, 24.75], [-3.85, 2.81, 24.43], [-11.03, -2.12, 24.3], [-4.86, 2.14, 24.55], [-10.54, -0.0, 7.16], [-6.72, -2.82, 6.95], [-5.71, -2.13, 6.96], [-7.74, -3.52, 6.96], [-11.73, 2.82, 8.58], [-13.17, 0.0, 8.77], [-12.09, 0.57, 8.78], [-8.98, -0.57, 8.78], [-10.54, 0.0, 10.51], [-6.73, -2.82, 10.46], [-5.6, -2.33, 10.45], [-7.85, -3.31, 10.45], [-4.09, -2.82, 12.22], [-13.18, 0.0, 12.22], [-12.05, 0.48, 12.22], [-9.04, -0.48, 12.22], [-10.55, 0.0, 13.99], [-6.73, -2.82, 13.99], [-5.59, -2.35, 13.99], [-7.86, -3.3, 13.99], [-4.09, -2.82, 15.76], [-13.18, 0.0, 15.76], [-12.05, 0.48, 15.76], [-9.04, -0.48, 15.76], [-10.55, 0.0, 17.52], [-6.73, -2.82, 17.52], [-5.59, -2.35, 17.52], [-7.86, -3.3, 17.52], [-4.09, -2.82, 19.29], [-13.18, 0.0, 19.29], [-12.05, 0.48, 19.29], [-9.04, -0.48, 19.29], [-10.55, -0.0, 21.02], [-6.72, -2.82, 21.02], [-5.62, -2.29, 21.02], [-7.83, -3.35, 21.02], [-11.75, 2.83, 22.79], [-13.21, 0.0, 22.84], [-12.11, 0.52, 22.73], [-8.99, -0.52, 22.73], [-0.07, 0.05, 24.76], [-6.72, -2.82, 24.45], [-5.65, -2.22, 24.42], [-7.79, -3.42, 24.42], [-6.74, -2.84, 48.39], [-12.47, 1.4, 47.21], [-11.65, -2.13, 47.21], [-4.98, 3.21, 45.9], [-13.96, 0.98, 45.9], [-12.47, 1.39, 44.59], [-11.65, -2.14, 44.59], [-6.73, -2.84, 43.03], [-13.55, -0.73, 43.03], [-12.46, 1.39, 41.48], [-11.64, -2.14, 41.48], [-4.96, 3.15, 40.16], [-13.96, 1.03, 40.16], [-12.46, 1.39, 38.85], [-11.64, -2.14, 38.85], [-6.73, -2.84, 37.3], [-13.55, -0.73, 37.3], [-12.46, 1.39, 35.74], [-11.64, -2.14, 35.74], [-4.96, 3.15, 34.43], [-13.96, 1.03, 34.43], [-12.46, 1.39, 33.11], [-11.64, -2.14, 33.11], [-6.73, -2.84, 31.56], [-13.55, -0.73, 31.56], [-12.59, 1.27, 29.96], [-11.56, -2.13, 30.14], [-4.94, 3.12, 28.88], [-13.98, 0.9, 28.55], [-12.37, 1.16, 27.37], [-11.65, -2.12, 27.58], [-13.42, -1.07, 26.17], [-8.38, 4.21, 48.39], [-6.47, 2.81, 47.21], [-5.65, -0.72, 47.21], [-7.16, -1.02, 45.9], [-7.96, 2.39, 45.9], [-6.47, 2.8, 44.59], [-5.65, -0.73, 44.59], [-8.37, 4.21, 43.03], [-7.55, 0.68, 43.03], [-6.46, 2.8, 41.48], [-5.64, -0.73, 41.48], [-7.14, -1.08, 40.16], [-7.96, 2.45, 40.16], [-6.46, 2.8, 38.85], [-5.64, -0.73, 38.85], [-8.37, 4.21, 37.3], [-7.55, 0.68, 37.3], [-6.46, 2.8, 35.74], [-5.64, -0.73, 35.74], [-7.14, -1.08, 34.43], [-7.96, 2.45, 34.43], [-6.46, 2.8, 33.11], [-5.64, -0.73, 33.11], [-8.37, 4.21, 31.56], [-7.55, 0.68, 31.56], [-6.47, 2.8, 30.18], [-5.6, -0.62, 29.85], [-7.13, -0.94, 28.56], [-7.99, 2.47, 28.88], [-6.46, 2.8, 27.62], [-5.65, -0.5, 27.16], [-7.68, 1.02, 26.16], [-10.56, -0.02, 48.39], [-8.65, -1.42, 47.21], [-7.83, -4.96, 47.21], [-1.16, 0.39, 45.9], [-10.14, -1.84, 45.9], [-8.65, -1.44, 44.59], [-7.83, -4.96, 44.59], [-10.55, -0.02, 43.03], [-9.73, -3.55, 43.03], [-8.64, -1.43, 41.48], [-7.82, -4.96, 41.48], [-1.14, 0.33, 40.16], [-10.14, -1.79, 40.16], [-8.64, -1.43, 38.85], [-7.82, -4.96, 38.85], [-10.55, -0.02, 37.3], [-9.73, -3.55, 37.3], [-8.64, -1.43, 35.74], [-7.82, -4.96, 35.74], [-1.14, 0.33, 34.43], [-10.14, -1.79, 34.43], [-8.64, -1.43, 33.11], [-7.82, -4.96, 33.11], [-10.55, -0.02, 31.56], [-9.73, -3.55, 31.56], [-8.52, -1.32, 29.97], [-7.86, -5.07, 29.84], [-1.14, 0.18, 28.5], [-10.13, -1.64, 28.78], [-8.73, -1.2, 27.38], [-7.82, -5.18, 27.15], [-9.74, -3.34, 26.35], [-4.56, 1.39, 48.39], [-2.65, -0.01, 47.21], [-9.47, 2.1, 47.21], [-10.98, 1.8, 45.9], [-4.14, -0.43, 45.9], [-2.65, -0.02, 44.59], [-9.47, 2.09, 44.59], [-4.55, 1.39, 43.03], [-3.73, -2.14, 43.03], [-2.64, -0.02, 41.48], [-9.46, 2.09, 41.48], [-10.96, 1.74, 40.16], [-4.14, -0.38, 40.16], [-2.64, -0.02, 38.85], [-9.46, 2.09, 38.85], [-4.55, 1.39, 37.3], [-3.73, -2.14, 37.3], [-2.64, -0.02, 35.74], [-9.46, 2.09, 35.74], [-10.96, 1.74, 34.43], [-4.14, -0.38, 34.43], [-2.64, -0.02, 33.11], [-9.46, 2.09, 33.11], [-4.55, 1.39, 31.56], [-3.73, -2.14, 31.56], [-2.64, -0.02, 29.84], [-9.54, 2.08, 30.13], [-10.97, 1.59, 28.78], [-4.15, -0.22, 28.51], [-2.65, -0.02, 27.17], [-9.46, 2.07, 27.57], [-3.73, -2.34, 26.35]], "largest_force_eV_per_A": 0.049}, "notes_on_the_results": {"warnings": ["KAuO₂'s bare levels, and so the dipole, are those of its partly filled plane, and may be far from a real surface's. So may the line-up, where the crystals hardly bond."]}, "run_times": ["structure search with the learned potential PET-MAD and D3 (260 atoms): 773 s on 16 vCPUs (AMD EPYC).", "r²SCAN+rVV10 potentials and edges of a bulk crystal in our DFT code, 2 runs (4 atoms): 4 to 5 s each on 16 vCPUs (AMD EPYC).", "HSE06 band edges of a bulk crystal in our DFT code, 2 runs (4 atoms): 6 to 8 s each on 16 vCPUs (AMD EPYC, Intel Xeon).", "r²SCAN+rVV10 relaxation of a slab in our DFT code, 3 runs (128 to 260 atoms): 135 to 1,718 s each on 16 vCPUs (AMD EPYC).", "r²SCAN+rVV10 single point of a slab in our DFT code, 3 runs (128 to 260 atoms): 54 to 524 s each on 16 vCPUs (AMD EPYC)."]}